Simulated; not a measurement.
{"material": "amorphous Si₆₅Sr₃₅ oxide", "family": "silicate, aluminate and oxynitride glasses", "design": {"Al": 0, "Mg": 0, "Sr": 35, "La": 0, "Y": 0, "Sc": 0, "Ta": 0, "Ti": 0, "nitrogen": 0}, "nominal_atomic_percent": {"Si": 24.53, "Sr": 13.21, "O": 62.26}, "method": "One small cell of this glass, which a learned potential quenched from the melt. r²SCAN in the DFT code relaxed the atoms without spin, in a cell whose volume the potential had set, and HSE06 was run on the result. A gap lies between a cell's highest filled and lowest empty levels at Γ, so tail and defect states count. The formation energy is from the elements' crystals and O₂ and N₂ molecules, with no correction. The quench is many orders of magnitude faster than any real melt's, and the glass has no hydrogen or pores, so a deposited film may be denser or lighter. This composition may crystallise or unmix when it is really melted.", "check_against_measurements": "None of these values has been checked against measurements.", "atoms_in_the_cell": {"O": 51, "Si": 20, "Sr": 11}, "shows_crystalline_order": false, "formation_energy_ev_per_atom": -3.063, "r2scan_gap_ev": 4.366, "hse06_gap_ev": 5.42, "relaxation": {"converged": true, "steps": 7, "energy_change_ev": -0.137, "largest_force_left_ev_per_angstrom": 0.036}, "structure_from_the_learned_potential": {"cubic_cell_side_angstrom": 10.733, "positions_angstrom": {"O": [[0.03, 8.72, 9.255], [4.302, 5.293, 4.193], [1.567, 5.06, 6.843], [7.619, 10.473, 3.295], [6.661, 10.136, 6.97], [8.264, 7.883, 8.613], [7.31, 10.697, 0.332], [6.873, 3.33, 5.008], [5.701, 7.647, 8.162], [2.799, 3.199, 8.267], [5.646, 0.963, 4.498], [10.196, 2.571, 0.181], [0.372, 1.502, 2.475], [3.622, 7.657, 9.702], [2.036, 2.696, 0.71], [10.459, 0.541, 5.331], [1.395, 5.379, 9.182], [1.894, 4.038, 4.398], [8.527, 1.353, 9.086], [3.383, 8.209, 7.004], [6.398, 4.468, 1.665], [3.255, 5.142, 0.851], [3.871, 5.749, 7.949], [0.201, 8.275, 2.129], [7.034, 5.534, 8.934], [5.842, 1.949, 6.92], [5.496, 7.951, 4.022], [6.113, 7.839, 1.493], [3.593, 3.139, 2.724], [9.738, 9.153, 6.828], [3.465, 8.127, 2.303], [7.384, 6.494, 6.433], [10.07, 3.833, 4.649], [10.107, 3.999, 7.855], [5.067, 10.163, 2.426], [5.755, 0.784, 9.111], [0.422, 8.694, 4.694], [8.887, 7.475, 3.653], [4.105, 2.901, 5.258], [9.991, 10.627, 0.132], [4.602, 2.85, 0.441], [0.46, 0.79, 9.047], [1.485, 10.04, 6.863], [3.998, 0.054, 7.364], [0.569, 6.221, 3.833], [3.122, 9.791, 4.888], [0.363, 4.157, 2.173], [7.008, 2.615, 10.53], [6.384, 1.852, 2.232], [10.383, 6.726, 7.627], [1.92, 10.006, 0.027]], "Si": [[3.063, 9.757, 6.466], [0.169, 9.845, 5.878], [3.341, 3.605, 1.194], [9.762, 8.13, 8.093], [5.652, 2.352, 5.339], [6.185, 0.44, 3.041], [9.89, 1.296, 9.973], [5.633, 0.418, 7.504], [3.511, 3.926, 4.14], [0.543, 2.693, 1.436], [0.291, 5.29, 7.909], [0.558, 10.083, 9.972], [6.137, 3.006, 1.11], [4.112, 7.376, 8.234], [7.112, 6.823, 7.983], [5.05, 8.474, 2.542], [7.117, 1.062, 9.992], [10.472, 7.648, 3.545], [0.45, 4.566, 3.781], [2.595, 4.762, 8.149]], "Sr": [[3.237, 1.261, 9.609], [1.946, 10.194, 2.664], [9.016, 1.786, 3.819], [5.443, 6.096, 0.034], [3.073, 7.252, 4.607], [8.355, 8.95, 1.416], [0.926, 2.544, 6.432], [7.428, 8.796, 5.282], [7.735, 3.726, 7.543], [6.733, 5.655, 3.911], [1.932, 7.189, 0.533]]}}, "structure_relaxed_by_dft": {"cubic_cell_side_angstrom": 10.733, "positions_angstrom": {"O": [[0.032, 8.708, 9.292], [4.272, 5.275, 4.128], [1.605, 5.074, 6.823], [7.601, 10.469, 3.327], [6.666, 10.189, 6.928], [8.271, 7.899, 8.605], [7.254, 10.666, 0.357], [6.78, 3.383, 4.984], [5.717, 7.644, 8.163], [2.827, 3.207, 8.249], [5.628, 0.96, 4.52], [10.174, 2.562, 0.184], [0.421, 1.516, 2.452], [3.627, 7.699, 9.717], [2.015, 2.721, 0.635], [10.504, 0.532, 5.344], [1.395, 5.37, 9.162], [1.872, 4.052, 4.365], [8.51, 1.303, 9.116], [3.419, 8.206, 7.009], [6.344, 4.438, 1.678], [3.286, 5.13, 0.83], [3.895, 5.757, 7.996], [0.26, 8.305, 2.154], [7.072, 5.547, 8.973], [5.793, 1.994, 6.909], [5.453, 7.959, 4.097], [6.143, 7.792, 1.606], [3.538, 3.117, 2.69], [9.762, 9.17, 6.849], [3.468, 8.097, 2.323], [7.404, 6.429, 6.468], [10.066, 3.814, 4.602], [10.113, 4.024, 7.767], [5.055, 10.141, 2.462], [5.762, 0.787, 9.096], [0.455, 8.686, 4.727], [8.904, 7.544, 3.651], [4.037, 2.892, 5.231], [9.992, 10.614, 0.175], [4.578, 2.805, 0.434], [0.445, 0.784, 9.069], [1.515, 10.017, 6.886], [4.003, 0.061, 7.36], [0.542, 6.216, 3.806], [3.135, 9.782, 4.895], [0.367, 4.169, 2.136], [7.002, 2.58, 10.575], [6.354, 1.835, 2.259], [10.398, 6.74, 7.623], [1.929, 10.009, 0.016]], "Si": [[3.09, 9.745, 6.466], [0.201, 9.835, 5.9], [3.325, 3.596, 1.155], [9.775, 8.142, 8.106], [5.594, 2.365, 5.323], [6.165, 0.427, 3.069], [9.868, 1.275, 9.995], [5.638, 0.458, 7.488], [3.483, 3.917, 4.096], [0.552, 2.702, 1.406], [0.315, 5.297, 7.873], [0.548, 10.087, 10.003], [6.103, 2.977, 1.131], [4.123, 7.393, 8.262], [7.122, 6.819, 8.003], [5.042, 8.451, 2.597], [7.103, 1.042, 10.02], [10.489, 7.675, 3.551], [0.436, 4.571, 3.747], [2.619, 4.77, 8.141]], "Sr": [[3.243, 1.24, 9.596], [2.051, 10.214, 2.662], [9.041, 1.747, 3.777], [5.47, 6.118, 0.061], [3.062, 7.218, 4.642], [8.348, 8.951, 1.453], [0.98, 2.573, 6.369], [7.424, 8.771, 5.299], [7.716, 3.871, 7.394], [6.682, 5.673, 3.866], [1.949, 7.159, 0.54]]}}, "run_times": ["a learned potential's quench at 7 K/ps in LAMMPS, 4 melts to a run, 4 runs (400 atoms): 4,954 to 5,038 s each on 4 vCPUs (AMD EPYC).", "a learned potential's quench of 6 small cells in LAMMPS (82 atoms): 241 s on 4 vCPUs (AMD EPYC).", "r²SCAN relaxation, 6 runs (80 to 82 atoms): 45 to 57 s each on 16 vCPUs (AMD EPYC).", "r²SCAN single point, 6 runs (80 to 82 atoms): 7 to 12 s each on 16 vCPUs (AMD EPYC).", "HSE06 single point, 6 runs (80 to 82 atoms): 20 to 24 s each on 16 vCPUs (AMD EPYC)."]}